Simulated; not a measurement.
{"formula": "FrMn5Te8", "space_group": "C2/m", "property": "magnetic ground state among collinear orders", "method": {"name": "r²SCAN+rVV10", "program": "dft", "known_error": "On metals of V to Ni other than oxides and halides in our tests, it told rightly whether a magnet has a net moment or is an antiferromagnet in 82 of 96, made strong magnets' net moments 14% too large on average, and gave moments to 13 of 22 that have no magnetic order."}, "notes": ["The moments are spins alone, and a site's is that within a sphere whose radius is about 0.4 of its atom's shortest bond.", "A label such as Mn1 counts that element's sites, in the structure's order.", "The values with spin–orbit coupling rest on a further run, with no atom moved and the spins started along c. All the others leave it out.", "The polarisation is averaged over about 0.1 eV.", "Moments that are too large can reverse the polarisation's sign, as they do in iron.", "Nearly all the compounds of Fr from which the hull is built are copies of like elements' compounds, so a missing competing phase is likelier than usual.", "r²SCAN+rVV10 can give a metal moments that are too large, or that the real one lacks, and can choose the wrong order.", "r²SCAN's large moments on Mn made several metals' volumes over 5% too large in our tests."], "caution": "Some of these results are doubtful; see the notes after them.", "structure": {"cell": {"a": 20.729, "b": 4.039, "c": 9.847, "beta": 105.17}, "sites": [["Fr", "2a", 0, 0, 0], ["Mn", "2d", 0, 0.5, 0.5], ["Mn", "4i", 0.1605, 0, 0.4938], ["Mn", "4i", 0.2051, 0, 0.8382], ["Te", "4i", 0.0711, 0, 0.6661], ["Te", "4i", 0.257, 0, 0.3361], ["Te", "4i", 0.3336, 0, 0.0093], ["Te", "4i", 0.4119, 0, 0.6639]], "relaxed_in": "r²SCAN+rVV10", "starting_structure": "a guess, made by putting other elements into another crystal's structure, with its cell estimated from like compounds, by learned potentials and a fit to DFT's volumes"}, "values": {"magnetic_order": "ferromagnetic", "kind_of_order_is_decided_in_this_method": true, "net_moment_μB_per_formula_unit": 20.0, "magnetisation_T": 0.59, "site_moments_μB": {"Mn1": 3.93, "Mn2": 4.13, "Mn3": 4.13, "Te1": -0.14, "Te2": -0.12, "Te3": -0.13, "Te4": -0.12}, "spin_polarisation_at_fermi_level_percent": 99, "with_spin_orbit": {"sizes_of_spin_moments_μB": {"Mn": {"from": 3.94, "to": 4.14}}, "net_spin_moment_μB_per_formula_unit": 20.14}, "without_it_on_the_same_k_points": {"sizes_of_spin_moments_μB": {"Mn": {"from": 3.93, "to": 4.13}}, "net_spin_moment_μB_per_formula_unit": 20.02}, "list_of_orders": [{"order": "parallel spins", "energy_meV_per_magnetic_atom": 0}, {"order": "spins opposed in none of the Mn2–Mn3 pairs at 3.27 Å, all of the Mn3–Mn3 pairs at 3.82 Å, none of the Mn1–Mn2 pairs at 3.91 Å and none of the Mn2–Mn3 pairs at 5.22 Å", "energy_meV_per_magnetic_atom": 37}, {"order": "spins opposed in all of the Mn2–Mn3 pairs at 3.27 Å, all of the Mn3–Mn3 pairs at 3.82 Å, all of the Mn1–Mn2 pairs at 3.91 Å and all of the Mn2–Mn3 pairs at 5.22 Å", "energy_meV_per_magnetic_atom": 38}]}, "ground_state": {"method": "r²SCAN+rVV10", "program": "dft", "energy_above_hull_meV_per_atom": 26}, "notes_on_the_results": {"notes": ["By their coarse meshes of k-points, the list's energies can be several meV off.", "This is the lowest state found from 28 collinear starts. The list's distances and energies, per Mn, are from rougher runs with fewer k-points, on the structure relaxed from parallel spins. With the two compared states relaxed and with the full k-points, the best other state lies 32 meV per Mn higher. The list leaves out further states, from +39 up.", "The minority spin has a gap of 0.54 eV, with the Fermi level within 0.05 eV of its lower edge."]}}